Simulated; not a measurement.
{"formula": "K4Cu3O6", "space_group": "C2/m", "property": "a calculation that gave no result", "of": {"calculation": "magnetocrystalline anisotropy", "settings": {"functional": "r2SCAN", "self-consistent": false}}, "method": {"name": "magnetocrystalline anisotropy, for the crystal as relaxed in r²SCAN", "program": "dft"}, "notes": ["The remaining notes are on the crystal's structure and ground state.", "Without a U, r²SCAN can turn an insulating oxide or halide with moments into a metal.", "r²SCAN can give a metal moments that are too large, or that the real one lacks, and can choose the wrong order."], "structure": {"cell": {"a": 8.93, "b": 6.102, "c": 7.859, "beta": 92.85}, "sites": [["K", "4i", 0.3196, 0, 0.6221], ["K", "4i", 0.3511, 0, 0.1087], ["Cu", "2a", 0, 0, 0], ["Cu", "4i", 0.0391, 0, 0.328], ["O", "4h", 0, 0.1999, 0.5], ["O", "8j", 0.0734, 0.2035, 0.1549]], "relaxed_in": "r²SCAN", "starting_structure": "a guess, made by putting other elements into another crystal's structure, and relaxing or resizing it with learned potentials"}, "ground_state": {"method": "r²SCAN", "program": "dft", "energy_above_hull_meV_per_atom": 0, "magnetic_order": "ferromagnetic"}, "notes_on_the_results": {"notes": ["The anisotropy is not settled, since the spins' response to spin–orbit coupling could not be solved."]}, "run_times": {"this_calculation": ["r²SCAN single point with force-theorem magnetic anisotropy, stopped by an error (13 atoms, 180 k-points, spin-polarised): 42 s on 16 vCPUs (Intel Xeon)."]}}